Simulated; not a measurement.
{"material": "amorphous Si₆₀Y₂₃Mg₁₇ oxide", "family": "silicate, aluminate and oxynitride glasses", "design": {"Al": 0, "Mg": 17, "Sr": 0, "La": 0, "Y": 23, "Sc": 0, "Ta": 0, "Ti": 0, "nitrogen": 0}, "nominal_atomic_percent": {"Si": 22.1, "Y": 8.47, "Mg": 6.26, "O": 63.17}, "method": "One small cell of this glass, which a learned potential quenched from the melt. r²SCAN in the DFT code relaxed the atoms without spin, in a cell whose volume the potential had set, and HSE06 was run on the result. A gap lies between a cell's highest filled and lowest empty levels at Γ, so tail and defect states count. The formation energy is from the elements' crystals and O₂ and N₂ molecules, with no correction. The quench is many orders of magnitude faster than any real melt's, and the glass has no hydrogen or pores, so a deposited film may be denser or lighter. This composition may crystallise or unmix when it is really melted.", "check_against_measurements": "None of these values has been checked against measurements.", "atoms_in_the_cell": {"Mg": 5, "O": 51, "Si": 17, "Y": 8}, "shows_crystalline_order": false, "formation_energy_ev_per_atom": -3.169, "r2scan_gap_ev": 4.662, "hse06_gap_ev": 5.755, "relaxation": {"converged": true, "steps": 6, "energy_change_ev": -0.084, "largest_force_left_ev_per_angstrom": 0.037}, "structure_from_the_learned_potential": {"cubic_cell_side_angstrom": 10.342, "positions_angstrom": {"Mg": [[5.67, 8.665, 9.89], [6.461, 1.495, 9.791], [7.651, 5.731, 4.897], [8.474, 9.586, 1.705], [3.527, 3.59, 4.552]], "O": [[9.491, 4.202, 5.214], [1.707, 3.602, 5.613], [9.314, 7.86, 1.49], [1.874, 9.921, 4.859], [7.416, 0.695, 8.082], [3.857, 2.055, 5.699], [0.447, 1.996, 4.215], [3.821, 5.761, 1.046], [8.613, 1.95, 9.709], [8.542, 7.434, 4.697], [1.515, 8.815, 7.704], [4.722, 8.59, 1.519], [9.313, 9.613, 3.625], [5.123, 2.375, 8.134], [5.014, 0.625, 2.773], [9.491, 9.925, 8.379], [4.191, 4.825, 7.668], [8.839, 2.556, 7.157], [3.613, 3.015, 2.608], [7.785, 5.056, 6.867], [8.352, 3.258, 1.522], [6.562, 8.473, 8.015], [5.845, 6.729, 9.919], [0.585, 2.819, 0.553], [1.351, 7.198, 5.102], [3.811, 8.855, 9.231], [9.534, 0.861, 1.523], [2.395, 6.725, 8.903], [9.968, 7.519, 9.267], [8.746, 5.563, 0.368], [5.485, 4.226, 9.821], [6.708, 10.015, 0.801], [0.941, 4.553, 3.25], [8.5, 5.414, 3.074], [0.48, 1.528, 8.158], [3.057, 0.906, 7.787], [3.809, 8.044, 4.379], [6.405, 5.126, 1.669], [3.582, 5.463, 5.073], [7.641, 9.666, 5.78], [2.897, 3.416, 9.533], [0.079, 4.804, 7.586], [5.903, 6.607, 5.519], [6.866, 9.101, 3.236], [2.562, 0.851, 1.626], [0.912, 6.262, 1.018], [3.789, 7.43, 6.865], [1.7, 8.38, 2.812], [5.345, 0.091, 6.717], [1.172, 9.478, 10.193], [4.676, 1.668, 0.394]], "Si": [[4.019, 1.592, 1.871], [9.118, 1.271, 8.239], [4.321, 3.683, 8.801], [5.337, 5.515, 0.515], [9.154, 4.138, 6.877], [0.496, 3.601, 4.482], [2.933, 8.055, 8.153], [0.332, 8.958, 8.888], [2.205, 8.393, 4.398], [4.417, 1.354, 7.02], [9.825, 6.801, 0.377], [4.329, 6.848, 5.351], [8.012, 4.847, 1.666], [8.075, 8.942, 4.411], [5.747, 9.648, 2.142], [9.418, 2.275, 0.766], [6.799, 9.83, 7.159]], "Y": [[2.099, 4.303, 1.267], [2.031, 5.473, 6.966], [2.092, 1.27, 9.738], [0.824, 0.265, 2.898], [10.281, 6.764, 3.362], [6.135, 6.235, 7.756], [2.746, 7.84, 0.78], [1.574, 1.314, 6.206]]}}, "structure_relaxed_by_dft": {"cubic_cell_side_angstrom": 10.342, "positions_angstrom": {"Mg": [[5.679, 8.648, 9.907], [6.448, 1.494, 9.797], [7.641, 5.729, 4.887], [8.448, 9.579, 1.725], [3.515, 3.605, 4.535]], "O": [[9.505, 4.191, 5.177], [1.707, 3.623, 5.603], [9.302, 7.865, 1.482], [1.867, 9.931, 4.858], [7.412, 0.703, 8.092], [3.86, 2.084, 5.7], [0.49, 2.02, 4.16], [3.825, 5.755, 1.058], [8.614, 1.968, 9.703], [8.519, 7.429, 4.701], [1.519, 8.803, 7.704], [4.723, 8.601, 1.516], [9.327, 9.58, 3.637], [5.127, 2.371, 8.141], [5.017, 0.644, 2.782], [9.473, 9.909, 8.36], [4.234, 4.833, 7.68], [8.882, 2.497, 7.102], [3.607, 3.015, 2.588], [7.779, 4.993, 6.836], [8.364, 3.268, 1.529], [6.556, 8.484, 8.023], [5.843, 6.713, 9.919], [0.584, 2.798, 0.584], [1.347, 7.209, 5.117], [3.808, 8.871, 9.254], [9.504, 0.847, 1.51], [2.399, 6.739, 8.942], [9.954, 7.511, 9.247], [8.742, 5.569, 0.366], [5.489, 4.204, 9.852], [6.701, 10.022, 0.797], [0.954, 4.588, 3.233], [8.498, 5.422, 3.071], [0.494, 1.511, 8.202], [3.063, 0.891, 7.772], [3.809, 8.067, 4.409], [6.406, 5.129, 1.679], [3.566, 5.477, 5.086], [7.644, 9.671, 5.792], [2.912, 3.418, 9.522], [0.065, 4.764, 7.576], [5.897, 6.614, 5.538], [6.876, 9.114, 3.222], [2.57, 0.835, 1.622], [0.898, 6.283, 1.006], [3.784, 7.426, 6.892], [1.691, 8.377, 2.823], [5.35, 0.099, 6.725], [1.159, 9.455, 10.185], [4.676, 1.64, 0.391]], "Si": [[4.016, 1.587, 1.867], [9.133, 1.263, 8.249], [4.341, 3.687, 8.808], [5.337, 5.507, 0.524], [9.163, 4.092, 6.832], [0.522, 3.615, 4.452], [2.934, 8.056, 8.175], [0.328, 8.946, 8.871], [2.201, 8.402, 4.409], [4.418, 1.367, 7.018], [9.81, 6.814, 0.363], [4.316, 6.862, 5.37], [8.014, 4.857, 1.665], [8.069, 8.942, 4.418], [5.738, 9.671, 2.146], [9.411, 2.271, 0.771], [6.798, 9.838, 7.166]], "Y": [[2.073, 4.316, 1.236], [2.021, 5.483, 6.973], [2.114, 1.243, 9.738], [0.816, 0.269, 2.886], [10.266, 6.805, 3.362], [6.168, 6.216, 7.756], [2.746, 7.849, 0.781], [1.569, 1.334, 6.221]]}}, "run_times": ["a learned potential's quench at 7 K/ps in LAMMPS, 4 melts to a run, 4 runs (399 to 402 atoms): 3,793 to 4,166 s each on 4 vCPUs (AMD EPYC).", "a learned potential's quench of 6 small cells in LAMMPS (79 atoms): 273 s on 4 vCPUs (AMD EPYC).", "r²SCAN relaxation, 6 runs (79 to 81 atoms): 23 to 92 s each on 16 vCPUs (AMD EPYC).", "r²SCAN single point, 6 runs (79 to 81 atoms): 5 to 11 s each on 16 vCPUs (AMD EPYC).", "HSE06 single point, 6 runs (79 to 81 atoms): 16 to 30 s each on 16 vCPUs (AMD EPYC)."]}